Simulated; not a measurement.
{"series": "Ordered monolayers: R = octadecyl; Si–H* + R–CH=CH₂ → Si–CH₂CH₂R*", "what_changes": "the face", "about": "These values are gathered from the members' own records, and the series may have further members that aren't given here. A pair of members is compared in the methods that have both. The methods disagree on it if two put it in opposite orders, each by more than any stated margin, and it's otherwise too close to tell if one is within that margin. Signs are counted likewise. A percentage is null where the mean size is within the margin. Agreement between methods doesn't show that they're right.", "quantities": [{"quantity": "the energy of the equation, per molecule, in eV", "methods_and_checks": ["Plane-wave PAW DFT in VASP 6.6.1, at 0 K with no vibrations. rev-vdW-DF2 relaxed the structures, and r²SCAN+rVV10, optB88-vdW and BEEF-vdW are single points on those. Each member's value is that of its density nearest to close packing, of up to three, leaving out any so crowded that a sparser layer is over 0.1 eV lower per molecule and lower even per area, and if possible any with an unbound molecule. Its note gives that density, which also moves its values. These calculations missed our marks against measured monolayers, as their changes of work function are off by 69 to 87%, mostly too negative, and their energies are unchecked. A second, harder search of 55 random layers found a packing over 0.1 eV lower for 3 of them, by up to 0.3 eV (16%). It moved their changes of work function, which depend strongly on the packing, by about 0.14 eV (12%) on average, and by up to 1.6 eV."], "members": [{"member": "Si(100)-(2×1), with one H on each dimer atom", "note": "At 3.38 molecules per nm².", "rev-vdW-DF2": -2.9, "r²SCAN+rVV10": -3.0, "optB88-vdW": -3.53, "BEEF-vdW": -2.11}, {"member": "Si(110), with one H on each top Si atom", "note": "At 4.79 molecules per nm².", "rev-vdW-DF2": -2.81, "r²SCAN+rVV10": -2.91, "optB88-vdW": -3.46, "BEEF-vdW": -2.2}, {"member": "Si(111), with one H on each top Si atom", "note": "At 3.91 molecules per nm².", "rev-vdW-DF2": -2.88, "r²SCAN+rVV10": -2.99, "optB88-vdW": -3.51, "BEEF-vdW": -2.05}], "agreement": {"margin": 0.1, "all methods": {"on_each_member's_sign": {"agree": 3, "disagree": 0}, "on_each_pair's_order": {"agree": 0, "disagree": 0, "too_close_to_tell": 3}}, "r²SCAN+rVV10 against rev-vdW-DF2": {"on_each_member's_sign": {"agree": 3, "disagree": 0}, "on_each_pair's_order": {"agree": 0, "disagree": 0, "too_close_to_tell": 3}, "mean_difference": -0.103, "mean_absolute_difference_as_percent_of_the_mean_size": 3.6, "mean_absolute_difference_in_changes_between_members_as_percent_of_their_mean_size": null}, "optB88-vdW against rev-vdW-DF2": {"on_each_member's_sign": {"agree": 3, "disagree": 0}, "on_each_pair's_order": {"agree": 0, "disagree": 0, "too_close_to_tell": 3}, "mean_difference": -0.637, "mean_absolute_difference_as_percent_of_the_mean_size": 22.2, "mean_absolute_difference_in_changes_between_members_as_percent_of_their_mean_size": null}, "BEEF-vdW against rev-vdW-DF2": {"on_each_member's_sign": {"agree": 3, "disagree": 0}, "on_each_pair's_order": {"agree": 0, "disagree": 0, "too_close_to_tell": 3}, "mean_difference": 0.743, "mean_absolute_difference_as_percent_of_the_mean_size": 26.0, "mean_absolute_difference_in_changes_between_members_as_percent_of_their_mean_size": null}}}, {"quantity": "the change of work function, in eV", "methods_and_checks": ["Plane-wave PAW DFT in VASP 6.6.1, at 0 K with no vibrations. rev-vdW-DF2 relaxed the structures, and r²SCAN+rVV10, optB88-vdW and BEEF-vdW are single points on those. Each member's value is that of its density nearest to close packing, of up to three, leaving out any so crowded that a sparser layer is over 0.1 eV lower per molecule and lower even per area, and if possible any with an unbound molecule. Its note gives that density, which also moves its values. These calculations missed our marks against measured monolayers, as their changes of work function are off by 69 to 87%, mostly too negative, and their energies are unchecked. A second, harder search of 55 random layers found a packing over 0.1 eV lower for 3 of them, by up to 0.3 eV (16%). It moved their changes of work function, which depend strongly on the packing, by about 0.14 eV (12%) on average, and by up to 1.6 eV."], "members": [{"member": "Si(100)-(2×1), with one H on each dimer atom", "note": "At 3.38 molecules per nm².", "rev-vdW-DF2": -0.71, "r²SCAN+rVV10": -0.71, "optB88-vdW": -0.71, "BEEF-vdW": -0.71}, {"member": "Si(110), with one H on each top Si atom", "note": "At 4.79 molecules per nm².", "rev-vdW-DF2": -0.72, "r²SCAN+rVV10": -0.73, "optB88-vdW": -0.72, "BEEF-vdW": -0.71}, {"member": "Si(111), with one H on each top Si atom", "note": "At 3.91 molecules per nm².", "rev-vdW-DF2": -0.75, "r²SCAN+rVV10": -0.75, "optB88-vdW": -0.75, "BEEF-vdW": -0.75}], "agreement": {"margin": 0.3, "all methods": {"on_each_member's_sign": {"agree": 3, "disagree": 0}, "on_each_pair's_order": {"agree": 0, "disagree": 0, "too_close_to_tell": 3}}, "r²SCAN+rVV10 against rev-vdW-DF2": {"on_each_member's_sign": {"agree": 3, "disagree": 0}, "on_each_pair's_order": {"agree": 0, "disagree": 0, "too_close_to_tell": 3}, "mean_difference": -0.00333, "mean_absolute_difference_as_percent_of_the_mean_size": 0.5, "mean_absolute_difference_in_changes_between_members_as_percent_of_their_mean_size": null}, "optB88-vdW against rev-vdW-DF2": {"on_each_member's_sign": {"agree": 3, "disagree": 0}, "on_each_pair's_order": {"agree": 0, "disagree": 0, "too_close_to_tell": 3}, "mean_difference": 0.0, "mean_absolute_difference_as_percent_of_the_mean_size": 0.0, "mean_absolute_difference_in_changes_between_members_as_percent_of_their_mean_size": null}, "BEEF-vdW against rev-vdW-DF2": {"on_each_member's_sign": {"agree": 3, "disagree": 0}, "on_each_pair's_order": {"agree": 0, "disagree": 0, "too_close_to_tell": 3}, "mean_difference": 0.00333, "mean_absolute_difference_as_percent_of_the_mean_size": 0.5, "mean_absolute_difference_in_changes_between_members_as_percent_of_their_mean_size": null}}}]}